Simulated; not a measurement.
{"property": "nucleation of a metal on a surface: a small cluster, flat against heaped", "metal": "Mg", "atoms": 6, "substrate": "bare cubic TaN(100), distorted", "series": ["Mg clusters on bare cubic TaN(100), distorted, by the number of atoms", "Clusters of 6 atoms on bare cubic TaN(100), distorted, by the metal", "Clusters of 6 Mg atoms, by the substrate"], "slab": "The slab was cut from the bulk crystal, with 3 atomic layers. The lowest is held at the bulk's places. Its cell has 96 atoms. Real cubic TaN has vacancies. This perfect, thin slab distorts, which in r²SCAN+rVV10 lifts one top N in four and lowers the energy by about 0.17 eV for each top Ta. That pattern is this cell's, not a measured one, and another functional or an adsorbate can change it. ", "method": "Plane-wave PAW DFT, with a dipole correction, a 3×3 k-mesh and 0.15 eV of Gaussian smearing, from which the energies are extrapolated to none. PBEsol (cutoff 510 eV) chose the structures. r²SCAN+rVV10 (510 eV) and RPBE (510 eV) relaxed those again wherever they give a value, with no wider search. All are on r²SCAN+rVV10's lattice. In the DFT code each final energy had a search for lower electronic states with collinear spins, which doesn't try every magnetic order. There is no spin–orbit, zero-point or thermal term, and no vibrations were calculated. The free atom is in each method's lowest state, which needn't be the real atom's.", "search": "The learned potentials PET-MAD-S v1.6.0 and PET-OMat-S v1.0.0 (with D3) and a third one relaxed 490 random, grown and altered starts, and any that split or came within 4.3 Å of its periodic image was dropped. PBEsol at 450 eV on a 2×2 k-mesh shifted off Γ began to relax 26 of their low structures, and went on with 6, of which 2 had the full settings. A potential also chose some of the relaxations' steps, but every structure here ends on DFT's own forces (at most 0.06 eV/Å, or 0.08 in the other relaxed methods).", "definitions": "A cluster is heaped if an atom sits on top of others, or stands over 1.2 Å above one and clearly further from the slab, so an upright one counts. Any other is called flat, and can be tilted, puckered or even three-dimensional. Either may be a saddle. One under which a bond of the slab has parted counts apart, as reacted. Reactions, alloying and defects weren't searched for. But for their difference, the energies are of the lower of flat and heaped, and a positive binding is a gain.", "known_errors": "This method missed our own marks against measurements. In r²SCAN+rVV10, dimers' binding on metals had a median error of 47% (0.09 eV; always guessing the measured median gives 34%), too strong in 6 of 14, with the right sign in 10 of 11 changes over 0.1 eV. Lone atoms' binding, nearly all on metals, had a median error of 26% (0.53 eV; always guessing the measured median gives 15%), too strong in 21 of 26, with the right sign in 48 of 62 changes over 0.1 eV. Whether the flat cluster of six is the lower gave the observed wetting in 50 of 59 pairs, and wrongly said 'wets' in 9 and 'does not wet' in 0, while guessing that metals alone are wetted gets 50. No nitride, silica or passivated face was among these. A search of twice the effort from another seed, on 25 random pairs of this sort, ended over 0.1 eV lower for 8 of 129 structures and as much higher for 1 (by at most 1.2 eV, or 11% of that one's binding against free atoms). It found 6 forms that the first hadn't, and missed 3. With a denser mesh (and a metal one layer thicker) or a wider sheet, the binding per atom of 12 clusters of four against free atoms moved by at most 0.09 eV (2%). Heaped less flat moved by at most 0.11 eV (10% of its mean size), but for one case whose new search missed the lowest heap, by 2.0 eV.", "doubts": ["Some of these results are doubtful; see the notes after them."], "energies_eV": {"heaped less flat, for the whole cluster (positive if flat is lower)": {"PBEsol": 1.03, "r²SCAN+rVV10": 1.15, "RPBE": 0.67}, "binding per atom, against lone adatoms": {"PBEsol": 0.52, "r²SCAN+rVV10": 0.52, "RPBE": 0.48}, "binding of the last atom, against a lone adatom": {"PBEsol": 0.94, "r²SCAN+rVV10": 0.97, "RPBE": 0.85}, "energy per atom over the bulk metal": {"PBEsol": -0.04, "r²SCAN+rVV10": -0.04, "RPBE": 0.17}, "binding per atom, against free atoms": {"PBEsol": 1.76, "r²SCAN+rVV10": 1.85, "RPBE": 1.16}, "binding against two clusters, of 4 and 2 atoms": {"PBEsol": 0.96, "r²SCAN+rVV10": 0.98, "RPBE": 0.89}, "binding against two clusters, of 3 and 3 atoms": {"PBEsol": 0.79, "r²SCAN+rVV10": 0.68, "RPBE": 0.64}}, "agreement_on_the_sign": {"heaped less flat, for the whole cluster (positive if flat is lower)": "all 3 methods agree", "binding per atom, against lone adatoms": "all 3 methods agree"}, "changes_of_form": ["Of the heaped structures that PBEsol followed, 3 became flat. So the one that is given may be barely stable, or a saddle."], "structures_in_PBEsol": {"surface_cell_ang": [[12.41, 0.0], [0.0, 12.41]], "flat": {"shape": "planar", "raised_atoms": 0, "distances_between_neighbours_ang": [3.05, 3.05, 3.09, 3.09, 3.1, 3.1, 3.31], "each_atom's_nearest_in_the_slab_ang": ["N 2.16", "N 2.17", "N 2.16", "N 2.17", "N 2.16", "N 2.16"], "heights_over_the_clean_slab's_highest_atom_but_H_ang": [1.84, 1.85, 1.87, 1.88, 1.87, 1.84], "largest_move_of_a_slab_atom_but_H_ang": 0.31, "atoms'_Hirshfeld_moments_muB": [0.0, 0.0, 0.0, 0.0, 0.0, 0.0], "moment_of_the_cell_muB": 0.0, "work_function_eV": 3.51, "binding_within_the_cluster_lifted_off_and_frozen_eV": 1.41, "binding_of_that_frozen_cluster_to_the_slab_eV": 9.15, "distance_to_its_periodic_image_ang": 6.2, "atoms_from_its_middle_ang": ["Mg 1.53 3.10 -0.02", "Mg 1.65 0.00 -0.01", "Mg -1.53 3.08 0.01", "Mg -1.65 0.00 0.02", "Mg -1.53 -3.08 0.01", "Mg 1.53 -3.10 -0.02"], "nearest_slab_atoms_ang": ["N -1.52 -3.10 -2.15", "N -1.52 3.10 -2.15", "N 1.54 -3.11 -2.18", "N 1.54 3.11 -2.18", "N -1.69 0.00 -2.15", "N 1.69 0.00 -2.17", "Ta -0.01 1.41 -2.20", "Ta -0.01 -1.41 -2.20", "Ta 3.21 -1.64 -2.21", "Ta 3.21 1.64 -2.21", "Ta -3.17 -1.62 -2.21", "Ta -3.17 1.62 -2.22", "Ta -0.02 4.75 -2.19", "Ta -0.02 -4.75 -2.19", "Ta 3.18 4.65 -2.22", "Ta 3.18 -4.65 -2.22", "Ta -3.11 4.68 -2.22", "Ta -3.12 -4.68 -2.22"]}, "heaped": {"shape": "three-dimensional", "raised_atoms": 1, "distances_between_neighbours_ang": [3.01, 3.04, 3.04, 3.05, 3.06, 3.07, 3.12, 3.15, 3.18], "each_atom's_nearest_in_the_slab_ang": ["N 2.19", "N 2.18", "N 2.17", "Ta 4.33", "N 2.18", "N 2.15"], "heights_over_the_clean_slab's_highest_atom_but_H_ang": [1.95, 1.87, 1.86, 3.99, 1.96, 1.82], "largest_move_of_a_slab_atom_but_H_ang": 0.34, "atoms'_Hirshfeld_moments_muB": [0.0, 0.0, 0.0, 0.0, 0.0, 0.0], "moment_of_the_cell_muB": 0.0, "work_function_eV": 3.61, "binding_within_the_cluster_lifted_off_and_frozen_eV": 2.25, "binding_of_that_frozen_cluster_to_the_slab_eV": 7.28, "distance_to_its_periodic_image_ang": 6.2, "atoms_from_its_middle_ang": ["Mg 0.83 -1.31 -0.29", "Mg -2.35 -1.29 -0.37", "Mg -2.29 1.83 -0.38", "Mg -0.83 0.21 1.75", "Mg 0.77 1.83 -0.28", "Mg 3.87 -1.28 -0.42"], "nearest_slab_atoms_ang": ["N 3.88 -1.28 -2.57", "N -2.31 1.86 -2.55", "N -2.35 -1.29 -2.55", "N 0.71 1.89 -2.46", "N 0.88 -1.28 -2.49", "Ta 2.31 0.43 -2.57", "Ta -0.70 0.21 -2.57", "Ta -3.97 0.36 -2.58", "Ta 5.52 0.27 -2.59", "Ta 5.53 -2.83 -2.59", "Ta -0.71 -2.82 -2.59", "Ta 2.29 -2.94 -2.58", "Ta -3.98 3.36 -2.59", "Ta 2.31 3.38 -2.59", "Ta -3.94 -2.91 -2.60", "Ta -0.74 3.51 -2.60"]}}, "lone_adatom": {"binding_against_the_free_atom_eV": {"PBEsol": 1.24, "r²SCAN+rVV10": 1.33, "RPBE": 0.68}, "in_PBEsol": {"each_atom's_nearest_in_the_slab_ang": ["N 2.14"], "heights_over_the_clean_slab's_highest_atom_but_H_ang": [1.79], "largest_move_of_a_slab_atom_but_H_ang": 0.14, "bader_charge_e": 0.72, "atoms'_Hirshfeld_moments_muB": [0.0], "moment_of_the_cell_muB": 0.0, "work_function_eV": 3.53}}, "free_atom's_unpaired_electrons": {"PBEsol": 0.0, "r²SCAN+rVV10": 0.0, "RPBE": 0.0}, "bulk_metal_cohesive_energy_eV": {"PBEsol": 1.72, "r²SCAN+rVV10": 1.82, "RPBE": 1.33}, "clean_slab_in_PBEsol": {"work_function_eV": 3.39}, "other_runs": "Those of the lone adatom, the clean slab and the other references are in this pair's record of two atoms, and each smaller cluster's in its own.", "notes_on_the_results": {"doubts": ["With 4, 5 and 6 Mg a learned potential gave a lower structure that came too near its periodic image, such as an endless chain, so a larger cell may hold a lower and longer shape.", "The clean slab is magnetic in r²SCAN+rVV10, which may be an artefact, and the energies there include whatever of that magnetism the metal quenches."]}, "run_times": ["relaxations with a learned potential, and not DFT, 5 runs (102 atoms): 1 to 32 s each on one shared H100.", "search for a cluster's structures on the learned potential PET-MAD-S v1.6.0 (102 atoms): 504 s on 8 vCPUs (AMD EPYC).", "search for a cluster's structures on the learned potential PET-OMat-S v1.0.0 (102 atoms): 396 s on 8 vCPUs (AMD EPYC).", "PBEsol points of a first look at a cluster, in the DFT code, 9 runs (102 atoms): 95 to 142 s each on 8 vCPUs (AMD EPYC).", "PBEsol points of a first look at a cluster (first steps chosen on PET-MAD-S v1.6.0, corrected to them), in the DFT code, 10 runs (102 atoms): 123 to 308 s each on 8 vCPUs (AMD EPYC, AMD EPYC 9755, Intel Xeon).", "PBEsol points of a first look at a cluster (first steps chosen on PET-OMat-S v1.0.0, corrected to them), in the DFT code, 7 runs (102 atoms): 111 to 181 s each on 8 vCPUs (AMD EPYC).", "PBEsol points that relax a cluster (first steps chosen on PET-OMat-S v1.0.0, corrected to them), in the DFT code, 2 runs (102 atoms): 101 to 384 s each on 8 vCPUs (AMD EPYC).", "PBEsol points that relax a cluster (first steps chosen on PET-MAD-S v1.6.0, corrected to them), in the DFT code, 3 runs (102 atoms): 336 to 807 s each on 8 vCPUs (AMD EPYC, AMD EPYC 9755).", "PBEsol points that relax a cluster, in the DFT code (102 atoms): 160 s on 8 vCPUs (AMD EPYC).", "PBEsol points that relax a cluster, with the search for lower states (first steps chosen on PET-OMat-S v1.0.0, corrected to them), in the DFT code (102 atoms): 504 s on 32 vCPUs (AMD EPYC).", "PBEsol points that relax a cluster, with the search for lower states, in the DFT code (102 atoms): 529 s on 32 vCPUs (AMD EPYC).", "r²SCAN+rVV10 points that relax a cluster, with the search for lower states (first steps chosen on PET-OMat-S v1.0.0, corrected to them), in the DFT code (102 atoms): 8,440 s on 32 vCPUs (Intel Xeon).", "r²SCAN+rVV10 points that relax a cluster, with the search for lower states, in the DFT code, 3 runs (102 atoms): 3,797 to 6,029 s each on 32 vCPUs (AMD EPYC, AMD EPYC 9755).", "RPBE points that relax a cluster, with the search for lower states (first steps chosen on PET-OMat-S v1.0.0, corrected to them), in the DFT code (102 atoms): 3,028 s on 32 vCPUs (AMD EPYC 9755).", "PBEsol single points of a cluster lifted off its slab, with the search for lower states, in the DFT code, 2 runs (6 atoms): 61 to 95 s each on 8 vCPUs (AMD EPYC).", "RPBE points that relax a cluster, with the search for lower states, in the DFT code (102 atoms): 3,083 s on 32 vCPUs (AMD EPYC 9755)."]}